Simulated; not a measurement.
{"formula": "Ra2CmSbO6", "space_group": "Fm-3m", "property": "magnetic ordering temperature, exchange couplings and magnons", "method": {"name": "r²SCAN fit to collinear orders' energies, with a classical Monte Carlo", "program": "The DFT code and UppASD 6.0.2", "known_error": "Our tests had too few crystals with such spins to give its error."}, "notes": ["The couplings are from the energies of collinear orders, with the relaxed crystal held. 10 runs were made, in cells of up to 40 atoms. The k-meshes have 16 to 36 points.", "The Curie–Weiss temperature is much rougher than an ordering temperature, and can have the wrong sign where couplings compete.", "With the same couplings, quantum spins S would have mean-field and Curie–Weiss temperatures (S + 1)/S times as large as these classical ones.", "The remaining notes are on the crystal's structure and ground state.", "Nearly all the compounds of Cm and Ra from which the hull is built are copies of like elements' compounds, so a missing competing phase is likelier than usual.", "The gap in r²SCAN is typically 20 to 30% too narrow, by our tests.", "With spin–orbit coupling a gap in r²SCAN is usually too narrow, so it needn't be nearer the real one than the gap without.", "r²SCAN can choose the wrong magnetic order, or give one to a crystal that really has none."], "caution": "Some of these results are doubtful; see the notes after them.", "structure": {"cell": {"a": 8.645}, "sites": [["Ra", "8c", 0.25, 0.25, 0.25], ["Cm", "4a", 0, 0, 0], ["Sb", "4b", 0.5, 0.5, 0.5], ["O", "24e", 0.2681, 0, 0]], "relaxed_in": "r²SCAN", "starting_structure": "a guess, made by putting other elements into another crystal's structure, with its cell estimated from like compounds, by learned potentials and a fit to DFT's volumes"}, "values": {"neel_temperature_K": null}, "ground_state": {"method": "r²SCAN", "program": "dft", "energy_above_hull_meV_per_atom": 0, "magnetic_order": "antiferromagnetic"}, "notes_on_the_results": {"notes": ["Because of the f moments of Cm, none of the figures below is given as a value.", "They are fitted to E = −Σ J e·e over pairs of unit vectors, so a positive J favours parallel spins. There are 2 couplings, out to 8.6 Å, which take in those of longer bonds. Of the couplings, 1 is too small to tell from none, and taken as none. The fit misses the energies by 0.06 meV per spin, where those energies span 2.4 meV per spin. So large a misfit could hide weak couplings that matter, so the results are rough. The spins are Cm 7.0 μB, by the orders' net moments. Spin–orbit coupling is left out, and the functional describes the f moments of Cm badly, so what follows may be far from the truth.", "The chief couplings in meV, each with the first atom's number of such neighbours and how their spins lie: Cm–Cm −0.29 (12 at 6.11 Å, 67% opposed).", "All of one atom's couplings add up to: Cm +1.17 meV. In such a sum each counts as positive where it favours this order. In the model, parallel spins lie 2.3 meV per spin above this order, with the structure held.", "In the model this order is stable against every small turn, so no spiral, canting or other order lies lower.", "In a classical Monte Carlo (UppASD) it orders at 1.5 K, against 4.5 K in mean field. In two directions or three the order has next to no stiffness against a slow twist, since its couplings are weak there, or cancel. The Monte Carlo's figure then rests on what little holds the order together, and on the shape of the sample that was simulated, so it isn't given as a value. Whether and where the real crystal orders would also depend on quantum fluctuations and on the anisotropy, which is left out. The Curie–Weiss temperature is −14 K for these classical spins.", "Magnons, by UppASD's linear spin-wave theory without anisotropy: their band is 0.67 meV wide, and long waves travel at 0.44 km/s in the fastest direction. The long waves' speed in the slowest direction couldn't be settled.", "The remaining notes are on the crystal's structure and ground state.", "The crystal's relaxation began in space group R-3 with 10 atoms in the primitive cell, and ended within 0.03 Å of the higher symmetry of space group Fm-3m."]}, "run_times": {"this_property": ["r²SCAN single point, 6 runs (spin-polarised): from 48 s (20 atoms, 36 k-points) to 3.2 min (40 atoms, 16 k-points) on 4 vCPUs (Intel Xeon), summing to 9.7 min.", "r²SCAN single point, 4 runs (40 atoms, spin-polarised): from 46 s to 92 s (both of those: 18 k-points) on 16 vCPUs (Intel Xeon), summing to 4.0 min.", "UppASD, classical Heisenberg Monte Carlo temperature scan with the model's ground state and spin waves (2 spins and 12 couplings per cell, supercells of some thousands of spins): 21 s on 16 vCPUs (AMD EPYC).", "Together these used 1.8 vCPU-hours."]}}